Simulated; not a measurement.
{"formula": "Y6RuCl10", "space_group": "P-1", "property": "orbital make-up of the electronic states", "method": {"name": "r²SCAN+rVV10, with Löwdin's projections of the states", "program": "our DFT code", "known_error": "In our tests on 61 crystals, our DFT code and VASP agreed within 0.05 eV on a centre and 1 point on a share nine times in ten, but another choice of orbitals often changes a share by 10 to 60% of itself, and typically moves a centre by 0.1 eV, or by 0.3 for an early metal's d and 0.7 for a metal's p."}, "notes": ["Our DFT code projects the states on free atoms' orbitals, made orthogonal by Löwdin's method, and our own script averages over energy, so counts and shares are approximate.", "A shell's centre is the mean energy of the middle 80% of its filled states, over all its element's atoms, and its marks are the means around their 10% and 90% points. Its count includes its share of the bonds, so a formally empty shell has one too.", "Energies are from the valence-band top, and states are counted down to −12 eV, or −17 for Y 4d and Cl 3p. A shell may have gaps between its marks, so its centre is a mean and needn't be a level. Weight in a distant band can pull a mark far out, and the centre too.", "The shares of the highest filled and the lowest empty state are means over any states that are degenerate with them. Those within 0.3 eV can differ, since a flatter band nearby can outweigh that state.", "The rest of the states lies in shells that aren't named, such as most elements' outer s, or in no orbital, as between the atoms. Most metals' empty p shells aren't projected on, so their neighbours' counts and shares take in part of that weight.", "The d shell of Y is wide enough to take in part of the neighbours' states, so its weight in the filled states can be too high.", "The remaining notes are on the crystal's structure and ground state.", "r²SCAN+rVV10 can choose the wrong magnetic order, or give one to a crystal that really has none."], "caution": "The crystal's structure or ground state is in some doubt; see the notes after the results.", "values": {"filled_shells": {"Y 4d": {"electrons_per_atom": 1.7, "centre_eV": -3.38, "lower_mark_eV": -6.7, "upper_mark_eV": -0.2}, "Ru 4d": {"electrons_per_atom": 7.4, "centre_eV": -2.38, "lower_mark_eV": -2.8, "upper_mark_eV": -2.1}, "Cl 3p": {"electrons_per_atom": 5.4, "centre_eV": -5.91, "lower_mark_eV": -6.9, "upper_mark_eV": -4.9}}, "shares_within_0.3_eV_of_the_valence_band_top_percent": {"Y 4d": 77, "Cl 3p": 6, "the rest": 17}, "shares_within_0.3_eV_of_the_conduction_band_bottom_percent": {"Y 4d": 77, "Cl 3p": 6, "Ru 4d": 1, "the rest": 16}, "shares_of_the_highest_filled_state_percent": {"Y 4d": 76, "Cl 3p": 7, "the rest": 17}, "shares_of_the_lowest_empty_state_percent": {"Y 4d": 80, "Cl 3p": 5, "the rest": 15}}, "structure": {"cell": {"a": 7.05, "b": 8.691, "c": 8.671, "alpha": 109.95, "beta": 97.19, "gamma": 107.37}, "sites": [["Y", "2i", 0.0205, 0.6864, 0.8936], ["Y", "2i", 0.1343, 0.0496, 0.7498], ["Y", "2i", 0.3884, 0.1551, 0.2013], ["Ru", "1a", 0, 0, 0], ["Cl", "2i", 0.0956, 0.373, 0.8323], ["Cl", "2i", 0.1919, 0.7306, 0.6343], ["Cl", "2i", 0.2572, 0.0804, 0.4606], ["Cl", "2i", 0.3738, 0.4743, 0.2863], ["Cl", "2i", 0.4464, 0.8221, 0.0793]], "relaxed_in": "r²SCAN+rVV10", "starting_structure": "a guess, made by putting other elements into another crystal's structure, and relaxing or resizing it with learned potentials"}, "ground_state": {"method": "r²SCAN+rVV10", "program": "our DFT code", "energy_above_hull_meV_per_atom": 23, "magnetic_order": "antiferromagnetic"}, "notes_on_the_results": {"notes": ["The remaining notes are on the crystal's structure and ground state.", "In r²SCAN+rVV10, a gap as narrow as this crystal's is often half the real one, or less."]}, "run_times": {"this_property": ["Our DFT code, r²SCAN+rVV10 single point with density of states (34 atoms, 36 k-points, 6×6×6 k-mesh for the density of states, spin-polarised): 16 min on 16 vCPUs (Intel Xeon)."]}}